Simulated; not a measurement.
{"material": "amorphous Si₆₃Al₂₁Ta₁₆ oxide", "family": "silicate, aluminate and oxynitride glasses", "design": {"Al": 21, "Mg": 0, "Sr": 0, "La": 0, "Y": 0, "Sc": 0, "Ta": 16, "Ti": 0, "nitrogen": 0}, "nominal_atomic_percent": {"Si": 21.18, "Al": 7.06, "Ta": 5.38, "O": 66.39}, "method": "One small cell of this glass, which a learned potential quenched from the melt. r²SCAN in the DFT code relaxed the atoms without spin, in a cell whose volume the potential had set, and HSE06 was run on the result. A gap lies between a cell's highest filled and lowest empty levels at Γ, so tail and defect states count. The formation energy is from the elements' crystals and O₂ and N₂ molecules, with no correction. The quench is many orders of magnitude faster than any real melt's, and the glass has no hydrogen or pores, so a deposited film may be denser or lighter. This composition may crystallise or unmix when it is really melted.", "check_against_measurements": "None of these values has been checked against measurements.", "atoms_in_the_cell": {"Al": 5, "O": 54, "Si": 17, "Ta": 5}, "shows_crystalline_order": false, "formation_energy_ev_per_atom": -2.932, "r2scan_gap_ev": 4.015, "hse06_gap_ev": 5.199, "relaxation": {"converged": true, "steps": 10, "energy_change_ev": -0.229, "largest_force_left_ev_per_angstrom": 0.023}, "structure_from_the_learned_potential": {"cubic_cell_side_angstrom": 10.775, "positions_angstrom": {"Al": [[4.349, 3.381, 9.951], [10.113, 9.014, 4.559], [8.488, 2.494, 1.594], [9.139, 3.752, 6.385], [1.034, 6.584, 4.09]], "O": [[8.138, 0.722, 1.828], [2.344, 0.304, 7.828], [6.01, 7.679, 10.661], [9.082, 2.105, 5.95], [9.441, 8.882, 2.911], [9.186, 10.355, 5.051], [2.599, 1.549, 1.928], [6.268, 5.969, 6.533], [4.949, 0.985, 2.91], [5.546, 4.706, 9.491], [0.097, 0.19, 2.242], [7.915, 3.993, 7.715], [3.448, 7.28, 1.127], [2.225, 9.572, 1.015], [3.166, 4.633, 10.616], [2.264, 5.314, 7.7], [7.937, 0.58, 9.305], [10.223, 0.004, 10.661], [9.35, 5.701, 2.663], [1.505, 6.531, 9.885], [3.952, 6.858, 9.055], [7.463, 0.139, 6.81], [0.815, 9.205, 5.472], [8.427, 8.714, 0.277], [9.928, 3.132, 2.363], [5.418, 10.74, 8.307], [1.689, 2.684, 7.576], [4.424, 3.477, 2.649], [0.81, 4.069, 9.484], [3.598, 8.96, 3.156], [4.636, 1.243, 5.628], [10.442, 1.266, 8.498], [4.629, 2.192, 0.398], [8.742, 4.855, 5.13], [1.949, 8.025, 7.689], [5.615, 9.847, 4.537], [9.061, 2.426, 10.679], [0.692, 4.949, 1.129], [7.077, 1.234, 4.533], [10.149, 7.152, 4.694], [4.267, 2.476, 8.419], [7.845, 6.562, 9.264], [10.566, 4.448, 7.046], [5.571, 5.417, 1.371], [7.074, 3.389, 2.068], [7.569, 6.99, 4.356], [7.262, 8.948, 8.654], [1.336, 7.642, 2.718], [1.725, 1.389, 10.076], [3.458, 9.196, 5.836], [2.17, 6.96, 5.315], [4.997, 7.319, 4.696], [5.961, 4.969, 4.014], [0.812, 4.917, 3.686]], "Si": [[4.401, 8.793, 4.551], [1.526, 5.032, 10.559], [7.055, 10.49, 8.273], [5.844, 4.286, 2.536], [2.032, 8.367, 6.082], [5.588, 0.681, 4.36], [1.288, 1.396, 8.493], [8.944, 6.121, 4.194], [4.177, 2.042, 1.942], [10.581, 4.583, 2.467], [2.6, 8.334, 2.053], [7.451, 8.019, 9.969], [8.295, 0.785, 5.558], [1.097, 4.18, 7.871], [6.199, 6.29, 4.895], [2.411, 6.729, 8.523], [9.388, 1.164, 9.766]], "Ta": [[4.645, 6.391, 0.044], [6.847, 5.339, 8.22], [9.211, 10.046, 1.522], [4.098, 0.951, 7.427], [1.404, 0.465, 0.962]]}}, "structure_relaxed_by_dft": {"cubic_cell_side_angstrom": 10.775, "positions_angstrom": {"Al": [[4.369, 3.407, 9.953], [10.075, 9.013, 4.636], [8.499, 2.495, 1.56], [9.159, 3.739, 6.323], [1.041, 6.556, 4.079]], "O": [[8.183, 0.698, 1.805], [2.393, 0.357, 7.809], [6.074, 7.569, 10.562], [9.086, 2.079, 5.933], [9.415, 8.975, 2.973], [9.072, 10.252, 5.249], [2.606, 1.561, 1.947], [6.279, 5.966, 6.515], [4.952, 0.969, 2.909], [5.565, 4.727, 9.459], [0.105, 0.147, 2.256], [7.919, 3.985, 7.687], [3.513, 7.349, 1.119], [2.216, 9.574, 1.031], [3.172, 4.659, 10.581], [2.213, 5.348, 7.707], [7.995, 0.503, 9.346], [10.28, 0.032, 10.695], [9.335, 5.691, 2.648], [1.494, 6.556, 9.91], [3.913, 6.884, 9.051], [7.295, 0.311, 6.863], [0.82, 9.241, 5.47], [8.421, 8.71, 0.214], [9.93, 3.127, 2.336], [5.385, 10.756, 8.445], [1.704, 2.706, 7.606], [4.428, 3.454, 2.72], [0.777, 4.092, 9.488], [3.553, 8.949, 3.201], [4.663, 1.22, 5.66], [10.458, 1.264, 8.49], [4.636, 2.234, 0.422], [8.714, 4.858, 5.103], [1.898, 8.032, 7.683], [5.602, 9.83, 4.547], [9.068, 2.424, 10.642], [0.732, 4.942, 1.155], [7.086, 1.205, 4.5], [10.16, 7.151, 4.684], [4.302, 2.529, 8.401], [7.931, 6.574, 9.131], [10.569, 4.426, 7.019], [5.486, 5.372, 1.376], [7.063, 3.371, 2.039], [7.585, 7.015, 4.35], [7.227, 8.943, 8.591], [1.354, 7.564, 2.66], [1.745, 1.364, 10.074], [3.466, 9.166, 5.871], [2.173, 6.983, 5.289], [4.999, 7.298, 4.681], [6.014, 4.971, 3.99], [0.762, 4.891, 3.719]], "Si": [[4.386, 8.775, 4.577], [1.508, 5.05, 10.559], [7.027, 10.519, 8.311], [5.84, 4.264, 2.538], [2.016, 8.373, 6.078], [5.587, 0.66, 4.365], [1.305, 1.413, 8.503], [8.952, 6.128, 4.177], [4.183, 2.051, 1.965], [10.573, 4.581, 2.466], [2.599, 8.329, 2.062], [7.496, 7.998, 9.881], [8.243, 0.775, 5.602], [1.079, 4.191, 7.878], [6.229, 6.296, 4.874], [2.376, 6.751, 8.531], [9.427, 1.148, 9.766]], "Ta": [[4.636, 6.387, 0.023], [6.868, 5.333, 8.178], [9.217, 10.016, 1.498], [4.149, 0.973, 7.458], [1.408, 0.475, 1.001]]}}, "run_times": ["a learned potential's quench at 7 K/ps in LAMMPS, 4 melts to a run, 4 runs (401 to 402 atoms): 3,712 to 3,845 s each on 4 vCPUs (AMD EPYC).", "a learned potential's quench of 6 small cells in LAMMPS (80 atoms): 213 s on 4 vCPUs (AMD EPYC).", "r²SCAN relaxation, 6 runs (80 to 81 atoms): 29 to 104 s each on 16 vCPUs (AMD EPYC, Intel Xeon).", "r²SCAN single point, 6 runs (80 to 81 atoms): 7 to 15 s each on 16 vCPUs (AMD EPYC, Intel Xeon).", "HSE06 single point, 6 runs (80 to 81 atoms): 13 to 20 s each on 16 vCPUs (AMD EPYC, Intel Xeon)."]}